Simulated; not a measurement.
{"series": "Wet etching by HF₂⁻ with NH₄⁺, with 3 further water molecules: Si(OH)₂ in a ring of O and SiH₂", "what_changes": "the ring's size", "about": "These values are gathered from the members' own records, and the series may have further members that aren't given here. A pair of members is compared in the methods that have both. The methods disagree on it if two put it in opposite orders, each by more than any stated margin, and it's otherwise too close to tell if one is within that margin. Signs are counted likewise. A percentage is null where the mean size is within the margin. Agreement between methods doesn't show that they're right.", "quantities": [{"quantity": "the free-energy barrier at 25 °C, in kJ/mol, as the largest rise from the separate reactants, their complex or an intermediate", "methods_and_checks": ["Each cluster is a free molecule, whose name gives the bond that breaks after a dash, or as atoms 1 and 2 of its SMILES, and one step's rate isn't a film's etch rate. The functionals' values are def2-TZVPD single points by PySCF 2.15.1, in SMD water unless another continuum is named, on B3LYP-D4's structures, which a learned potential proposed, and with B3LYP-D4's vibrations. Any CCSD(T) is Psi4 1.11's DLPNO, with MP2's correction to the basis limit and ωB97M-V's solvation. The separate reactants are the cluster alone, and the etchant with its waters, each at 1 mol/L but for water, which is pure. Every method's barrier is along the path whose top is the lowest found by ωB97M-V, though it may start from a minimum beside that path, and every method's highest free energy is on that same path, which needn't be the lowest by the other methods. These calculations missed their check against measurements. ωB97M-V's barriers are 13 kJ/mol (17%) off on average for molecules in water, and order 49 of 53 clearly different pairs rightly, but its differences are about as far off as the measured ones are large. Against films' etch rates it's 27 kJ/mol (30%) off for Si, Ge and their compounds, and 44 (54%) too low for metals' oxides. It orders only 24 of 35 clear pairs of films rightly, and wrongly makes nitride faster than silica in dilute HF, and Ge slower than Si in H₂O₂.", "The etchant's parts start together, and the cost of bringing them together from a dilute bath is left out."], "members": [{"member": "Si(OH)₂–O in the ring Si(OH)₂O(SiH₂O)", "note": "Associative. Its zero leaves out the coming together of HF₂⁻ and NH₄⁺ from a dilute bath, whose free energy is +11 kJ/mol by ωB97M-V at 1 mol/L, from three waters round each.", "ωB97M-V": 23.0, "PBE0-D3(BJ)": 27.3, "r²SCAN-D4": 17.2, "LC-ωPBE-D3(BJ)": 29.2, "ωB97M-V in C-PCM": 26.2}, {"member": "Si(OH)₂–O in the ring Si(OH)₂O(SiH₂O)₂", "note": "Associative. Its zero leaves out the coming together of HF₂⁻ and NH₄⁺ from a dilute bath, whose free energy is +11 kJ/mol by ωB97M-V at 1 mol/L, from three waters round each.", "ωB97M-V": 54.8, "PBE0-D3(BJ)": 52.6, "r²SCAN-D4": 41.2, "LC-ωPBE-D3(BJ)": 59.7, "ωB97M-V in C-PCM": 59.8}, {"member": "Si(OH)₂–O in the ring Si(OH)₂O(SiH₂O)₃", "note": "Associative. Its zero leaves out the coming together of HF₂⁻ and NH₄⁺ from a dilute bath, whose free energy is +11 kJ/mol by ωB97M-V at 1 mol/L, from three waters round each.", "ωB97M-V": 43.3, "PBE0-D3(BJ)": 48.8, "r²SCAN-D4": 39.7, "LC-ωPBE-D3(BJ)": 48.2, "ωB97M-V in C-PCM": 44.9}, {"member": "Si(OH)₂–O in the ring Si(OH)₂O(SiH₂O)₄", "note": "Associative. Its zero leaves out the coming together of HF₂⁻ and NH₄⁺ from a dilute bath, whose free energy is +11 kJ/mol by ωB97M-V at 1 mol/L, from three waters round each.", "ωB97M-V": 39.9, "PBE0-D3(BJ)": 45.7, "r²SCAN-D4": 37.9, "LC-ωPBE-D3(BJ)": 47.1, "ωB97M-V in C-PCM": 42.8}], "agreement": {"margin": 4.0, "all methods": {"on_each_member's_sign": {"agree": 4, "disagree": 0}, "on_each_pair's_order": {"agree": 3, "disagree": 0, "too_close_to_tell": 3}}, "PBE0-D3(BJ) against ωB97M-V": {"on_each_member's_sign": {"agree": 4, "disagree": 0}, "on_each_pair's_order": {"agree": 4, "disagree": 0, "too_close_to_tell": 2}, "mean_difference": 3.35, "mean_absolute_difference_as_percent_of_the_mean_size": 11.1, "mean_absolute_difference_in_changes_between_members_as_percent_of_their_mean_size": 25.5}, "r²SCAN-D4 against ωB97M-V": {"on_each_member's_sign": {"agree": 4, "disagree": 0}, "on_each_pair's_order": {"agree": 3, "disagree": 0, "too_close_to_tell": 3}, "mean_difference": -6.25, "mean_absolute_difference_as_percent_of_the_mean_size": 15.5, "mean_absolute_difference_in_changes_between_members_as_percent_of_their_mean_size": 37.4}, "LC-ωPBE-D3(BJ) against ωB97M-V": {"on_each_member's_sign": {"agree": 4, "disagree": 0}, "on_each_pair's_order": {"agree": 5, "disagree": 0, "too_close_to_tell": 1}, "mean_difference": 5.8, "mean_absolute_difference_as_percent_of_the_mean_size": 14.4, "mean_absolute_difference_in_changes_between_members_as_percent_of_their_mean_size": 8.3}, "ωB97M-V in C-PCM against ωB97M-V": {"on_each_member's_sign": {"agree": 4, "disagree": 0}, "on_each_pair's_order": {"agree": 5, "disagree": 0, "too_close_to_tell": 1}, "mean_difference": 3.17, "mean_absolute_difference_as_percent_of_the_mean_size": 7.9, "mean_absolute_difference_in_changes_between_members_as_percent_of_their_mean_size": 10.6}}}, {"quantity": "the path's highest free energy above the separate reactants at 25 °C, in kJ/mol", "methods_and_checks": ["Each cluster is a free molecule, whose name gives the bond that breaks after a dash, or as atoms 1 and 2 of its SMILES, and one step's rate isn't a film's etch rate. The functionals' values are def2-TZVPD single points by PySCF 2.15.1, in SMD water unless another continuum is named, on B3LYP-D4's structures, which a learned potential proposed, and with B3LYP-D4's vibrations. Any CCSD(T) is Psi4 1.11's DLPNO, with MP2's correction to the basis limit and ωB97M-V's solvation. The separate reactants are the cluster alone, and the etchant with its waters, each at 1 mol/L but for water, which is pure. Every method's barrier is along the path whose top is the lowest found by ωB97M-V, though it may start from a minimum beside that path, and every method's highest free energy is on that same path, which needn't be the lowest by the other methods. These calculations missed their check against measurements. ωB97M-V's barriers are 13 kJ/mol (17%) off on average for molecules in water, and order 49 of 53 clearly different pairs rightly, but its differences are about as far off as the measured ones are large. Against films' etch rates it's 27 kJ/mol (30%) off for Si, Ge and their compounds, and 44 (54%) too low for metals' oxides. It orders only 24 of 35 clear pairs of films rightly, and wrongly makes nitride faster than silica in dilute HF, and Ge slower than Si in H₂O₂.", "The etchant's parts start together, and the cost of bringing them together from a dilute bath is left out."], "members": [{"member": "Si(OH)₂–O in the ring Si(OH)₂O(SiH₂O)", "ωB97M-V": 23.0, "PBE0-D3(BJ)": 27.3, "r²SCAN-D4": 17.2, "LC-ωPBE-D3(BJ)": 29.2, "ωB97M-V in C-PCM": 26.2}, {"member": "Si(OH)₂–O in the ring Si(OH)₂O(SiH₂O)₂", "ωB97M-V": 54.8, "PBE0-D3(BJ)": 52.6, "r²SCAN-D4": 41.2, "LC-ωPBE-D3(BJ)": 59.7, "ωB97M-V in C-PCM": 59.8}, {"member": "Si(OH)₂–O in the ring Si(OH)₂O(SiH₂O)₃", "ωB97M-V": 43.3, "PBE0-D3(BJ)": 48.8, "r²SCAN-D4": 39.7, "LC-ωPBE-D3(BJ)": 48.2, "ωB97M-V in C-PCM": 44.9}, {"member": "Si(OH)₂–O in the ring Si(OH)₂O(SiH₂O)₄", "ωB97M-V": 39.9, "PBE0-D3(BJ)": 45.7, "r²SCAN-D4": 37.9, "LC-ωPBE-D3(BJ)": 47.1, "ωB97M-V in C-PCM": 42.8}], "agreement": {"margin": 4.0, "all methods": {"on_each_member's_sign": {"agree": 4, "disagree": 0}, "on_each_pair's_order": {"agree": 3, "disagree": 0, "too_close_to_tell": 3}}, "PBE0-D3(BJ) against ωB97M-V": {"on_each_member's_sign": {"agree": 4, "disagree": 0}, "on_each_pair's_order": {"agree": 4, "disagree": 0, "too_close_to_tell": 2}, "mean_difference": 3.35, "mean_absolute_difference_as_percent_of_the_mean_size": 11.1, "mean_absolute_difference_in_changes_between_members_as_percent_of_their_mean_size": 25.5}, "r²SCAN-D4 against ωB97M-V": {"on_each_member's_sign": {"agree": 4, "disagree": 0}, "on_each_pair's_order": {"agree": 3, "disagree": 0, "too_close_to_tell": 3}, "mean_difference": -6.25, "mean_absolute_difference_as_percent_of_the_mean_size": 15.5, "mean_absolute_difference_in_changes_between_members_as_percent_of_their_mean_size": 37.4}, "LC-ωPBE-D3(BJ) against ωB97M-V": {"on_each_member's_sign": {"agree": 4, "disagree": 0}, "on_each_pair's_order": {"agree": 5, "disagree": 0, "too_close_to_tell": 1}, "mean_difference": 5.8, "mean_absolute_difference_as_percent_of_the_mean_size": 14.4, "mean_absolute_difference_in_changes_between_members_as_percent_of_their_mean_size": 8.3}, "ωB97M-V in C-PCM against ωB97M-V": {"on_each_member's_sign": {"agree": 4, "disagree": 0}, "on_each_pair's_order": {"agree": 5, "disagree": 0, "too_close_to_tell": 1}, "mean_difference": 3.17, "mean_absolute_difference_as_percent_of_the_mean_size": 7.9, "mean_absolute_difference_in_changes_between_members_as_percent_of_their_mean_size": 10.6}}}]}